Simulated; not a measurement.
{"formula": "Fr2MnFe(CN)6", "space_group": "Fm-3m", "property": "effective masses", "method": {"name": "r²SCAN without spin–orbit coupling or phonons, as the bare bands' conductivity masses, averaged over each edge's carriers at 300 K", "program": "The DFT code and BoltzTraP2 26.3.1"}, "notes": ["The distance to the next band is the least at one k-point, among the states within 0.1 eV of the edge.", "A density-of-states mass is that of one band with both spins which would hold as many carriers.", "The moments are held in their order, which a real crystal may have lost at 300 K. Another order, even of nearly the same energy, can halve or double a heavy mass.", "The remaining notes are on the crystal's structure and ground state.", "Nearly all the compounds of Fr from which the hull is built are copies of like elements' compounds, so a missing competing phase is likelier than usual.", "r²SCAN can choose the wrong magnetic order, or give one to a crystal that really has none."], "caution": "Some of these results are doubtful; see the notes after them.", "structure": {"cell": {"a": 10.509}, "sites": [["Fr", "8c", 0.25, 0.25, 0.25], ["Mn", "4a", 0, 0, 0], ["Fe", "4b", 0.5, 0.5, 0.5], ["C", "24e", 0.3212, 0, 0], ["N", "24e", 0.2099, 0, 0]], "relaxed_in": "r²SCAN", "starting_structure": "a guess, made by putting other elements into another crystal's structure, with its cell estimated from like compounds, by learned potentials and a fit to DFT's volumes"}, "values": {"electron_mass_mₑ": 5.5, "electron_density_of_states_mass_mₑ": 9.2, "effective_density_of_conduction_states_at_300_K_per_cm3": 7e+20, "conduction_bottom_at": "Γ", "distance_to_the_next_conduction_band_of_its_spin_eV": 0.0, "distance_to_the_conduction_bottom_of_the_other_spin_eV": 0.88, "hole_mass_mₑ": 8.1, "hole_density_of_states_mass_mₑ": 15, "effective_density_of_valence_states_at_300_K_per_cm3": 1.5e+21, "valence_top_at": "L", "distance_to_the_next_valence_band_of_its_spin_eV": 0.0, "distance_to_the_valence_top_of_the_other_spin_eV": 0.78}, "ground_state": {"method": "r²SCAN", "program": "dft", "energy_above_hull_meV_per_atom": 0, "magnetic_order": "ferromagnetic"}, "notes_on_the_results": {"notes": ["Three bands of one spin meet at the conduction bottom, to within 5 meV.", "Two bands of one spin meet at the valence top, to within 5 meV.", "The remaining notes are on the crystal's structure and ground state.", "The spins lie 7.4 Å or more apart and hardly couple, so they would be paramagnetic at all but the lowest temperatures.", "Without a U, the gap in r²SCAN of a compound with moments on an open d shell can be several times too narrow."], "on_the_method": {"known_error": "We have no test on magnets or on bands as narrow as its electrons' and holes', whose masses depend strongly on the functional, and whose real carriers often hop as small polarons."}}, "run_times": {"this_property": ["r²SCAN single point with band energies, 6 runs (16 atoms, 128 k-points, spin-polarised): from 14 s (bands at 16 k-points) to 46 s (bands at 320 k-points) on 16 vCPUs (Intel Xeon), summing to 3.1 min.", "r²SCAN single point with band energies (16 atoms, 128 k-points, bands at 2 k-points, spin-polarised): 45 s on 4 vCPUs (Intel Xeon).", "BoltzTraP2, band interpolation and Boltzmann transport (16 atoms, 5 bands, 320 irreducible k-points): 7 s on 4 vCPUs (AMD EPYC).", "Together these used 54 vCPU-minutes."]}}